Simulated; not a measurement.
{"material": "I4₁/a AgTcO₄(112) on C2/c Ta₂O₅(111)", "family": "junctions of semiconductors and insulators", "design": {"substrate": "Ta2O5", "film": "AgTcO4", "fit": 1}, "method": "One abrupt interface between two stoichiometric slabs in vacuum, at 0 K, with the film strained to the substrate. Indices are on the axes of each space group's standard setting. Each crystal was relaxed beforehand in r²SCAN+rVV10 in VASP. The learned potential PET-MAD ranked its faces and endings, and with D3 chose the arrangement, and but for magnetic metals and some other magnets set the film's thinning and inner displacements and each slab's far face, which DFT holds as they are. r²SCAN+rVV10 in our DFT code (PAW, 480 eV, dipole correction) relaxed up to 6 Å on each side of the interface, and the same atoms of each slab alone, for up to three pairs of endings. The values are those of the pair with the highest work of separation less the cost of its two cuts, which is the potential's less what the bare slabs gain in DFT. Band edges are those of the unstrained bulk crystals in HSE06, plus any spin–orbit shift from r²SCAN in VASP, lined up by the atoms' potentials in each slab's middle, and followed to the interface along any field there.", "check_against_measurements": {"summary": "The valence offsets were compared with published measurements on 103 pairs, whatever face was measured, and the conduction offsets on 40, many of them derived from measured gaps. They were 0.91 and 0.93 eV off (root mean square). Half of the valence offsets were within 0.38 eV, but 19 missed by over 1 eV, and the worst by 3.9 eV. Sorted afterwards, those with a face that is said to be made neutral by a partly filled plane, or with a warning of a field, did no better than predicting no change, and those with a gap of over 6 eV were about 1.2 eV off. The work and the dipole are unchecked. About a fifth of the library was added after this comparison: most of its magnets, ordered alloys and semimetals, every crystal of over 24 atoms, and those with Pr, Nd or a noble gas.", "properties": {"valence offset": {"bar": "missed, with a mean error in a change of 0.92 eV, against a bar of 0.35 and 1.76 for predicting no change", "least_change_taken_as_resolved": "0.95 eV"}, "conduction offset": {"bar": "missed, with a mean error in a change of 0.70 eV, against a bar of 0.35 and 1.42 for predicting no change", "least_change_taken_as_resolved": "0.95 eV"}}}, "known_limit": "Our DFT code often warns that a k-mesh, which is shifted off Γ, lacks the crystal's symmetry. For 107 bulk crystals with that warning, the HSE06 gaps were within 0.1 eV of VASP's. Its effect on the slabs is untested.", "warnings": ["This is the B form of Ta₂O₅, which is made under pressure, and not the form of usual films.", "Nothing tests how far the two crystals would react in time, or whether this interface could be grown. Other faces, endings or oxygen contents can give very different values."], "caution": "Some of these results are doubtful; see the notes after them.", "substrate": {"formula": "Ta2O5", "space_group": "C2/c", "lattice_lengths_A": [12.798, 4.838, 5.511], "face": "(111)", "cells_in_the_ending": 1, "outer_planes_before_relaxing": "O₂, Ta₂O₂ at 0.8 Å, O₂ at 1.3 Å, Ta₂O₂ at 1.9 Å", "on_the_relaxed_bare_face": "each element's outermost atom lies at a depth of 0.0 Å for O and 0.8 Å for Ta", "hse06_gap_eV": 4.69, "r2scan_rvv10_gap_without_spin_orbit_coupling_eV": 3.68, "spin_orbit_coupling_included": true, "bare_ionisation_energy_eV": 8.27, "bare_electron_affinity_eV": 3.59}, "film": {"formula": "AgTcO4", "space_group": "I4_1/a", "lattice_lengths_A": [5.227, 5.227, 11.446], "face": "(112)", "cells_in_the_ending": 1, "outer_planes_before_relaxing": "O, O₂ at 1.0 Å, Ag₂Tc₂O at 1.6 Å, O at 1.9 Å (the cut goes through a plane of O₂, and leaves it partly filled, with O)", "on_the_relaxed_bare_face": "each element's outermost atom lies at a depth of 0.0 Å for O, 1.6 Å for Tc and 1.9 Å for Ag", "note": "The lattice lengths are the unstrained crystal's, and the bare levels the strained film's.", "hse06_gap_eV": 2.52, "r2scan_rvv10_gap_without_spin_orbit_coupling_eV": 1.58, "spin_orbit_coupling_included": true, "bare_ionisation_energy_eV": 7.95, "bare_electron_affinity_eV": 5.43}, "fit": "1 cell of AgTcO₄(112) on 1 of Ta₂O₅(111), with [11-1] along [1-10], in 50.1 Å² and 180 atoms; the film is strained by +2.8% and −3.2% in the plane and +0.2% along its normal", "values": {"valence_offset_eV": -0.1, "conduction_offset_eV": -2.27, "work_of_separation_J_per_m2": 0.95, "shortest_distance_across_A": 2.22, "interface_dipole_eV": -0.43, "alignment": "between types I and II, as the two valence edges are nearly level"}, "standard_errors": {}, "definitions": {"valence_offset_eV": "The film's valence edge less the substrate's.", "conduction_offset_eV": "The film's conduction edge less the substrate's.", "work_of_separation_J_per_m2": "The energy to part the interface into two relaxed slabs, with the film still strained.", "shortest_distance_across_A": "The shortest distance between an atom of the substrate and one of the film.", "interface_dipole_eV": "How far joining raises the film's levels against the substrate's, from where a common vacuum level puts them."}, "search": ["the learned potential PET-MAD, with D3's dispersion, relaxed 32 placings, and has a work of separation of 0.94 J/m² for this one", "Ta₂O₅ ends, before relaxing and in one cell of its face, in O₂, Ta₂O₂ at 0.8 Å, O₂ at 1.3 Å, Ta₂O₂ at 1.9 Å", "AgTcO₄ ends, before relaxing and in one cell of its face, in O, O₂ at 1.0 Å, Ag₂Tc₂O at 1.6 Å, O at 1.9 Å (the cut goes through a plane of O₂, and leaves it partly filled, with O)"], "other_endings": [], "bonding": "shortest distance across 2.22 Å (O–Ta, the film's atom first); contacts within 1.17 times their covalent radii and 0.7 Å of both atoms' shortest: O–Ta 6.0 per nm² at 2.22–2.56 Å, Ag–O 4.0 per nm² at 2.32–2.43 Å", "structure": {"cell_A": [[6.841, 0.0, 0.0], [-0.434, 7.32, 0.0], [0.0, 0.0, 60.48]], "symbols": "O O O Ta O Ta O O Ta O Ta O O O O O O Ta O Ta O O Ta O Ta O O O O O O Ta O Ta O O Ta O Ta O O O O O O Ta O Ta O O Ta O Ta O O O O O O Ta O Ta O O Ta O Ta O O O O O O Ta O Ta O O Ta O Ta O O O O O O O Ag Ag Tc Tc O O O O O O O O Ag Ag Tc Tc O O O O O O O O Ag Ag Tc Tc O O O O O O O O Ag Ag Tc Tc O O O O O O O O Ag Ag Tc Tc O O O O O O O O Ag Ag Tc Tc O O O O O O O O Ag Ag Tc Tc O O O O O O O O Ag Ag Tc Tc O O O O", "substrate_atoms": 84, "positions_from_the_learned_potential_A": [[-0.03, 6.26, 7.68], [2.84, 6.93, 7.82], [1.91, 4.12, 8.3], [0.03, 4.46, 8.49], [4.9, 4.38, 8.46], [0.15, 0.58, 8.64], [-0.09, 2.36, 8.11], [3.64, 2.03, 9.13], [3.43, 3.82, 9.47], [5.51, 0.1, 9.58], [3.55, 0.09, 9.46], [1.54, 0.64, 9.86], [0.15, 4.94, 10.21], [2.74, 5.66, 10.38], [1.96, 3.2, 11.03], [4.52, 3.85, 11.17], [3.56, 0.96, 11.64], [1.61, 1.49, 11.9], [6.51, 1.55, 11.87], [1.42, 5.09, 11.88], [1.0, 6.84, 12.23], [4.97, 6.3, 12.45], [5.09, 0.75, 12.87], [-0.04, 4.29, 12.84], [4.9, 4.38, 12.88], [2.85, 4.94, 13.19], [1.89, 2.04, 13.6], [4.46, 2.63, 13.73], [3.68, 0.18, 14.36], [6.25, 0.76, 14.49], [4.85, 5.19, 14.91], [2.82, 5.73, 15.17], [0.91, 5.82, 15.19], [3.06, 2.04, 15.2], [2.72, 3.8, 15.63], [-0.15, 3.23, 15.77], [6.36, 4.99, 16.19], [1.66, 1.21, 16.21], [6.59, 1.3, 16.22], [4.56, 1.84, 16.49], [3.17, 6.27, 16.9], [5.74, 6.85, 17.03], [4.96, 4.4, 17.66], [0.68, 4.99, 17.79], [6.56, 2.09, 18.21], [4.53, 2.63, 18.47], [2.62, 2.73, 18.49], [4.33, 6.26, 18.5], [4.43, 0.71, 18.93], [1.56, 0.13, 19.07], [1.23, 1.89, 19.49], [2.94, 5.43, 19.51], [1.03, 5.53, 19.52], [5.84, 6.07, 19.79], [4.88, 3.17, 20.2], [0.61, 3.76, 20.33], [6.67, 1.3, 20.96], [2.4, 1.89, 21.09], [1.0, 6.32, 21.51], [5.8, 6.87, 21.81], [3.9, 6.96, 21.81], [6.05, 3.18, 21.84], [5.72, 4.95, 22.23], [2.84, 4.38, 22.41], [2.46, 6.13, 22.79], [4.63, 2.37, 22.82], [2.7, 2.42, 22.81], [0.73, 2.97, 23.08], [6.59, 0.09, 23.54], [2.33, 0.7, 23.65], [1.11, 5.57, 24.27], [3.74, 6.17, 24.38], [2.79, 3.3, 24.86], [0.78, 3.84, 25.2], [5.67, 3.86, 25.06], [0.86, 0.11, 25.19], [0.69, 1.9, 25.58], [4.5, 1.36, 25.97], [4.26, 3.23, 26.06], [5.88, 6.77, 26.29], [3.86, 6.73, 26.09], [1.97, 7.08, 26.29], [1.04, 4.44, 26.84], [3.91, 4.96, 26.94], [2.67, 5.06, 52.8], [5.77, 5.49, 51.96], [1.05, 7.22, 51.6], [5.72, 0.92, 51.4], [3.27, 1.14, 50.86], [6.26, 3.18, 50.89], [2.86, 4.79, 51.16], [6.29, 6.86, 51.08], [3.9, 3.4, 50.96], [1.32, 4.41, 50.45], [3.51, 6.2, 50.38], [1.06, 1.66, 49.51], [6.26, 6.45, 49.4], [3.94, 1.72, 48.64], [6.05, 3.5, 48.44], [3.46, 4.49, 48.11], [0.98, 4.97, 47.9], [4.21, 6.75, 47.9], [1.13, 1.27, 47.84], [4.49, 3.13, 47.81], [1.73, 7.21, 47.62], [6.42, 0.91, 47.18], [1.73, 2.67, 47.02], [5.69, 5.31, 46.36], [4.54, 2.76, 46.13], [1.66, 5.37, 45.5], [3.79, 7.14, 45.33], [1.65, 0.86, 44.93], [6.01, 1.29, 44.7], [2.43, 3.13, 44.67], [5.78, 4.94, 44.68], [2.23, 6.8, 44.69], [-0.05, 3.56, 44.44], [4.22, 4.59, 44.04], [6.34, 6.37, 43.87], [3.89, 1.65, 43.25], [2.31, 6.42, 43.02], [6.71, 1.71, 42.38], [1.99, 3.48, 42.22], [6.26, 4.52, 41.82], [3.78, 4.95, 41.59], [0.2, 6.79, 41.56], [3.98, 1.28, 41.57], [0.43, 3.14, 41.58], [4.56, 7.22, 41.33], [2.42, 0.93, 40.92], [4.54, 2.71, 40.76], [1.66, 5.31, 40.13], [0.52, 2.76, 39.9], [4.48, 5.37, 39.27], [-0.24, 7.14, 39.11], [4.46, 0.86, 38.71], [1.98, 1.29, 38.47], [5.24, 3.13, 38.45], [1.75, 4.94, 38.46], [5.04, 6.8, 38.47], [2.76, 3.56, 38.22], [0.19, 4.59, 37.81], [2.31, 6.37, 37.65], [6.71, 1.65, 37.02], [5.13, 6.42, 36.79], [2.68, 1.71, 36.16], [4.81, 3.48, 36.0], [2.23, 4.52, 35.59], [-0.25, 4.95, 35.36], [3.01, 6.79, 35.34], [-0.05, 1.28, 35.34], [3.24, 3.14, 35.36], [0.53, 7.22, 35.11], [5.23, 0.93, 34.7], [0.52, 2.71, 34.54], [4.48, 5.31, 33.91], [3.33, 2.76, 33.68], [0.5, 5.41, 32.99], [2.63, 7.18, 32.81], [0.52, 0.87, 32.38], [4.85, 1.27, 32.27], [1.26, 3.12, 32.21], [4.56, 4.94, 32.23], [1.08, 6.79, 32.14], [5.58, 3.54, 32.03], [2.98, 4.6, 31.62], [5.16, 6.34, 31.43], [2.78, 1.68, 30.52], [1.18, 6.43, 30.46], [5.46, 1.66, 29.99], [0.71, 3.55, 29.78], [4.89, 4.47, 29.58], [2.28, 4.97, 28.74], [5.82, 6.59, 28.89], [2.68, 1.22, 28.87], [5.95, 3.15, 29.28], [3.36, 7.24, 28.53], [1.04, 0.89, 28.52], [3.15, 2.6, 27.92], [5.84, 2.93, 27.58]], "relaxed_positions_A": [[-0.03, 6.26, 7.68], [2.84, 6.93, 7.82], [1.91, 4.12, 8.3], [0.03, 4.46, 8.49], [4.9, 4.38, 8.46], [0.15, 0.58, 8.64], [-0.09, 2.36, 8.11], [3.64, 2.03, 9.13], [3.43, 3.82, 9.47], [5.51, 0.1, 9.58], [3.55, 0.09, 9.46], [1.54, 0.64, 9.86], [0.15, 4.94, 10.21], [2.74, 5.66, 10.38], [1.96, 3.2, 11.03], [4.52, 3.85, 11.17], [3.56, 0.96, 11.64], [1.61, 1.49, 11.9], [6.51, 1.55, 11.87], [1.42, 5.09, 11.88], [1.0, 6.84, 12.23], [4.97, 6.3, 12.45], [5.09, 0.75, 12.87], [-0.04, 4.29, 12.84], [4.9, 4.38, 12.88], [2.85, 4.94, 13.19], [1.89, 2.04, 13.6], [4.46, 2.63, 13.73], [3.68, 0.18, 14.36], [6.25, 0.76, 14.49], [4.85, 5.19, 14.91], [2.82, 5.73, 15.17], [0.91, 5.82, 15.19], [3.06, 2.04, 15.2], [2.72, 3.8, 15.63], [-0.15, 3.23, 15.77], [6.36, 4.99, 16.19], [1.66, 1.21, 16.21], [6.59, 1.3, 16.22], [4.56, 1.84, 16.49], [3.17, 6.27, 16.9], [5.74, 6.85, 17.03], [4.96, 4.4, 17.66], [0.68, 4.99, 17.79], [6.56, 2.09, 18.21], [4.53, 2.63, 18.47], [2.62, 2.73, 18.49], [4.33, 6.26, 18.5], [4.43, 0.71, 18.93], [1.56, 0.13, 19.07], [1.23, 1.89, 19.49], [2.94, 5.43, 19.51], [1.03, 5.53, 19.52], [5.84, 6.07, 19.79], [4.88, 3.17, 20.2], [0.61, 3.76, 20.33], [6.67, 1.3, 20.96], [2.4, 1.89, 21.09], [1.0, 6.32, 21.51], [5.79, 6.87, 21.79], [3.89, 6.96, 21.81], [6.05, 3.17, 21.83], [5.72, 4.94, 22.23], [2.84, 4.38, 22.41], [2.46, 6.13, 22.79], [4.63, 2.36, 22.82], [2.7, 2.42, 22.81], [0.73, 2.97, 23.07], [6.59, 0.07, 23.53], [2.33, 0.69, 23.65], [1.11, 5.55, 24.26], [3.74, 6.17, 24.38], [2.78, 3.29, 24.84], [0.78, 3.82, 25.19], [5.66, 3.85, 25.06], [0.86, 0.09, 25.18], [0.69, 1.88, 25.58], [4.48, 1.36, 26.01], [4.24, 3.23, 26.06], [5.87, 6.75, 26.3], [3.85, 6.72, 26.09], [1.96, 7.05, 26.29], [1.04, 4.42, 26.83], [3.9, 4.96, 26.96], [2.69, 5.07, 52.76], [5.79, 5.49, 51.93], [1.07, 7.22, 51.57], [5.74, 0.93, 51.36], [3.29, 1.14, 50.82], [6.28, 3.18, 50.85], [2.88, 4.8, 51.12], [6.31, 6.86, 51.05], [3.92, 3.4, 50.92], [1.34, 4.42, 50.41], [3.53, 6.2, 50.34], [1.08, 1.66, 49.47], [6.28, 6.45, 49.36], [3.96, 1.72, 48.6], [6.07, 3.5, 48.4], [3.48, 4.49, 48.07], [1.0, 4.98, 47.87], [4.23, 6.75, 47.87], [1.16, 1.27, 47.8], [4.51, 3.13, 47.77], [1.75, 7.22, 47.59], [6.44, 0.91, 47.15], [1.75, 2.67, 46.98], [5.71, 5.31, 46.32], [4.56, 2.77, 46.09], [1.68, 5.38, 45.46], [3.81, 7.15, 45.3], [1.67, 0.86, 44.89], [6.03, 1.29, 44.66], [2.45, 3.13, 44.64], [5.8, 4.95, 44.64], [2.25, 6.8, 44.66], [-0.03, 3.56, 44.41], [4.24, 4.59, 44.0], [6.36, 6.37, 43.84], [3.91, 1.65, 43.21], [2.33, 6.43, 42.98], [6.73, 1.72, 42.35], [2.01, 3.49, 42.19], [6.28, 4.52, 41.78], [3.8, 4.95, 41.55], [0.22, 6.79, 41.53], [4.0, 1.28, 41.53], [0.45, 3.14, 41.55], [4.58, 7.22, 41.3], [2.44, 0.93, 40.89], [4.56, 2.71, 40.73], [1.68, 5.31, 40.1], [0.54, 2.77, 39.87], [4.5, 5.38, 39.24], [-0.22, 7.15, 39.08], [4.48, 0.86, 38.67], [2.0, 1.29, 38.44], [5.26, 3.13, 38.42], [1.77, 4.95, 38.42], [5.06, 6.8, 38.44], [2.78, 3.56, 38.19], [0.21, 4.59, 37.78], [2.33, 6.37, 37.62], [6.73, 1.65, 36.99], [5.15, 6.43, 36.76], [2.7, 1.72, 36.13], [4.83, 3.49, 35.97], [2.25, 4.52, 35.56], [-0.23, 4.95, 35.33], [3.03, 6.79, 35.3], [-0.03, 1.28, 35.31], [3.27, 3.14, 35.33], [0.55, 7.22, 35.07], [5.26, 0.93, 34.67], [0.54, 2.71, 34.51], [4.5, 5.31, 33.88], [3.35, 2.77, 33.65], [0.5, 5.42, 32.99], [2.63, 7.19, 32.81], [0.51, 0.87, 32.36], [4.85, 1.28, 32.24], [1.26, 3.13, 32.19], [4.57, 4.95, 32.19], [1.09, 6.8, 32.14], [5.61, 3.56, 31.99], [2.99, 4.6, 31.61], [5.16, 6.36, 31.4], [2.75, 1.67, 30.54], [1.19, 6.42, 30.46], [5.43, 1.68, 29.98], [0.71, 3.54, 29.77], [4.89, 4.5, 29.58], [2.24, 4.99, 28.74], [5.8, 6.6, 28.85], [2.66, 1.23, 28.9], [5.94, 3.17, 29.28], [3.34, 7.24, 28.54], [1.04, 0.87, 28.52], [3.13, 2.6, 27.94], [5.83, 2.95, 27.59]], "largest_force_eV_per_A": 0.031}, "notes_on_the_results": {"warnings": ["AgTcO₄'s bare levels, and so the dipole, are those of its partly filled plane, and may be far from a real surface's. So may the line-up, where the crystals hardly bond."]}, "run_times": ["structure search with the learned potential PET-MAD and D3 (180 atoms): 903 s on 16 vCPUs (AMD EPYC).", "r²SCAN+rVV10 potentials and edges of a bulk crystal in our DFT code, 2 runs (12 to 14 atoms): 7 to 9 s each on 16 vCPUs (AMD EPYC, Intel Xeon).", "HSE06 band edges of a bulk crystal in our DFT code, 2 runs (12 to 14 atoms): 10 to 22 s each on 16 vCPUs (AMD EPYC, Intel Xeon).", "r²SCAN+rVV10 relaxation of a slab in our DFT code, 3 runs (84 to 180 atoms): 80 to 498 s each on 16 vCPUs (AMD EPYC).", "r²SCAN+rVV10 single point of a slab in our DFT code, 3 runs (84 to 180 atoms): 71 to 382 s each on 16 vCPUs (AMD EPYC)."]}